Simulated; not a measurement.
{"material": "P4₂/nmc ZrO₂(100) on P6₃mc GaN(11-20)", "family": "junctions of semiconductors and insulators", "design": {"substrate": "GaN", "film": "ZrO2 P4_2/nmc", "fit": 1}, "method": "One abrupt interface between two stoichiometric slabs in vacuum, at 0 K, with the film strained to the substrate. Indices are on the axes of each space group's standard setting. Each crystal was relaxed beforehand in r²SCAN+rVV10 in VASP. The learned potential PET-MAD ranked its faces and endings, and with D3 chose the arrangement, and but for magnetic metals and some other magnets set the film's thinning and inner displacements and each slab's far face, which DFT holds as they are. r²SCAN+rVV10 in our DFT code (PAW, 480 eV, dipole correction) relaxed up to 6 Å on each side of the interface, and the same atoms of each slab alone, for up to three pairs of endings. The values are those of the pair with the highest work of separation less the cost of its two cuts, which is the potential's less what the bare slabs gain in DFT. Band edges are those of the unstrained bulk crystals in HSE06, plus any spin–orbit shift from r²SCAN in VASP, lined up by the atoms' potentials in each slab's middle, and followed to the interface along any field there.", "check_against_measurements": {"summary": "The valence offsets were compared with published measurements on 103 pairs, whatever face was measured, and the conduction offsets on 40, many of them derived from measured gaps. They were 0.91 and 0.93 eV off (root mean square). Half of the valence offsets were within 0.38 eV, but 19 missed by over 1 eV, and the worst by 3.9 eV. Sorted afterwards, those with a face that is said to be made neutral by a partly filled plane, or with a warning of a field, did no better than predicting no change, and those with a gap of over 6 eV were about 1.2 eV off. The work and the dipole are unchecked. About a fifth of the library was added after this comparison: most of its magnets, ordered alloys and semimetals, every crystal of over 24 atoms, and those with Pr, Nd or a noble gas.", "properties": {"valence offset": {"bar": "missed, with a mean error in a change of 0.92 eV, against a bar of 0.35 and 1.76 for predicting no change", "least_change_taken_as_resolved": "0.95 eV"}, "conduction offset": {"bar": "missed, with a mean error in a change of 0.70 eV, against a bar of 0.35 and 1.42 for predicting no change", "least_change_taken_as_resolved": "0.95 eV"}}}, "warnings": ["Nothing tests how far the two crystals would react in time, or whether this interface could be grown. Other faces, endings or oxygen contents can give very different values."], "substrate": {"formula": "GaN", "space_group": "P6_3mc", "lattice_lengths_A": [3.182, 3.182, 5.183], "face": "(11-20)", "cells_in_the_ending": 1, "outer_planes_before_relaxing": "Ga₂N₂, Ga₂N₂ at 1.6 Å", "on_the_relaxed_bare_face": "each element's outermost atom lies at a depth of 0.0 Å for N and 0.2 Å for Ga", "hse06_gap_eV": 3.2, "r2scan_rvv10_gap_without_spin_orbit_coupling_eV": 2.32, "spin_orbit_coupling_included": true, "bare_ionisation_energy_eV": 6.63, "bare_electron_affinity_eV": 3.43}, "film": {"formula": "ZrO2", "space_group": "P4_2/nmc", "lattice_lengths_A": [3.596, 3.596, 5.201], "face": "(100)", "cells_in_the_ending": 1, "outer_planes_before_relaxing": "ZrO₂, ZrO₂ at 1.8 Å", "on_the_relaxed_bare_face": "each element's outermost atom lies at a depth of 0.0 Å for O and 0.3 Å for Zr", "note": "The lattice lengths are the unstrained crystal's, and the bare levels the strained film's.", "hse06_gap_eV": 5.69, "r2scan_rvv10_gap_without_spin_orbit_coupling_eV": 4.58, "spin_orbit_coupling_included": true, "bare_ionisation_energy_eV": 6.95, "bare_electron_affinity_eV": 1.26}, "fit": "3 cells of ZrO₂(100) on 2 of GaN(11-20), with [001] along [0001], in 57.1 Å² and 195 atoms; the film is strained by +2.2% and −0.4% in the plane and −0.9% along its normal", "values": {"valence_offset_eV": -1.99, "conduction_offset_eV": 0.5, "work_of_separation_J_per_m2": 1.46, "shortest_distance_across_A": 1.9, "interface_dipole_eV": -1.67, "alignment": "straddling (type I), with the lower conduction edge in GaN and the higher valence edge in GaN"}, "standard_errors": {}, "definitions": {"valence_offset_eV": "The film's valence edge less the substrate's.", "conduction_offset_eV": "The film's conduction edge less the substrate's.", "work_of_separation_J_per_m2": "The energy to part the interface into two relaxed slabs, with the film still strained.", "shortest_distance_across_A": "The shortest distance between an atom of the substrate and one of the film.", "interface_dipole_eV": "How far joining raises the film's levels against the substrate's, from where a common vacuum level puts them."}, "search": ["the learned potential PET-MAD, with D3's dispersion, relaxed 32 placings, and has a work of separation of 1.48 J/m² for this one", "GaN ends, before relaxing and in one cell of its face, in Ga₂N₂, Ga₂N₂ at 1.6 Å", "ZrO₂ ends, before relaxing and in one cell of its face, in ZrO₂, ZrO₂ at 1.8 Å"], "other_endings": [], "bonding": "shortest distance across 1.90 Å (O–Ga, the film's atom first); contacts within 1.17 times their covalent radii and 0.7 Å of both atoms' shortest: O–Ga 7.0 per nm² at 1.90–1.98 Å, Zr–N 5.3 per nm² at 2.28–2.46 Å", "structure": {"cell_A": [[5.183, 0.0, 0.0], [0.0, 11.024, 0.0], [0.0, 0.0, 51.2]], "symbols": "Ga Ga N N Ga Ga N N Ga Ga N N Ga Ga N N Ga Ga N N Ga Ga N N Ga Ga N N Ga Ga N N Ga Ga N N Ga Ga N N Ga Ga N N Ga Ga N N Ga Ga N N Ga Ga N N Ga Ga N N Ga Ga N N Ga Ga N N Ga Ga N N Ga Ga N N Ga Ga N N Ga Ga N N Ga Ga N N Ga Ga N N Ga Ga N N Zr O O Zr O O Zr O O Zr O O Zr O O Zr O O Zr O O Zr O O Zr O O Zr O O Zr O O Zr O O Zr O O Zr O O Zr O O Zr O O Zr O O Zr O O Zr O O Zr O O Zr O O Zr O O Zr O O Zr O O Zr O O Zr O O Zr O O Zr O O Zr O O Zr O O Zr O O Zr O O Zr O O", "substrate_atoms": 96, "positions_from_the_learned_potential_A": [[5.06, 0.73, 7.13], [2.46, 4.78, 7.12], [3.25, 0.93, 6.9], [0.66, 4.57, 6.9], [5.18, 3.65, 8.45], [2.59, 1.86, 8.45], [3.23, 3.68, 8.49], [0.64, 1.84, 8.49], [5.18, 0.91, 10.1], [2.59, 4.6, 10.1], [3.22, 0.93, 10.07], [0.63, 4.58, 10.07], [5.18, 3.67, 11.67], [2.59, 1.84, 11.67], [3.23, 3.67, 11.67], [0.64, 1.84, 11.67], [5.18, 0.92, 13.26], [2.59, 4.59, 13.26], [3.23, 0.92, 13.26], [0.64, 4.59, 13.26], [5.18, 3.67, 14.85], [2.59, 1.84, 14.85], [3.23, 3.67, 14.85], [0.64, 1.84, 14.85], [5.18, 0.92, 16.44], [2.59, 4.59, 16.44], [3.23, 0.92, 16.44], [0.64, 4.59, 16.44], [5.18, 3.67, 18.03], [2.59, 1.84, 18.03], [3.23, 3.67, 18.03], [0.64, 1.84, 18.03], [0.01, 0.91, 19.64], [2.59, 4.6, 19.61], [3.24, 0.91, 19.59], [0.64, 4.6, 19.61], [5.18, 3.64, 21.19], [2.6, 1.85, 21.15], [3.23, 3.68, 21.16], [0.65, 1.8, 21.24], [0.04, 0.91, 22.92], [2.57, 4.62, 22.77], [3.28, 0.89, 22.69], [0.63, 4.59, 22.74], [5.05, 3.71, 24.28], [2.65, 1.94, 24.11], [3.19, 3.71, 24.28], [0.73, 1.99, 24.39], [5.06, 6.24, 7.13], [2.46, 10.3, 7.12], [3.25, 6.45, 6.9], [0.66, 10.09, 6.9], [5.18, 9.17, 8.45], [2.59, 7.37, 8.45], [3.23, 9.19, 8.49], [0.64, 7.35, 8.49], [5.18, 6.42, 10.1], [2.59, 10.11, 10.1], [3.22, 6.44, 10.07], [0.63, 10.09, 10.07], [5.18, 9.19, 11.67], [2.59, 7.35, 11.67], [3.23, 9.19, 11.67], [0.64, 7.35, 11.67], [5.18, 6.43, 13.26], [2.59, 10.11, 13.26], [3.23, 6.43, 13.26], [0.64, 10.11, 13.26], [5.18, 9.19, 14.85], [2.59, 7.35, 14.85], [3.23, 9.19, 14.85], [0.64, 7.35, 14.85], [5.18, 6.43, 16.44], [2.59, 10.11, 16.44], [3.23, 6.43, 16.44], [0.64, 10.11, 16.44], [5.18, 9.19, 18.03], [2.59, 7.35, 18.03], [3.23, 9.19, 18.03], [0.64, 7.35, 18.03], [0.0, 6.43, 19.63], [2.59, 10.11, 19.62], [3.23, 6.43, 19.61], [0.64, 10.1, 19.65], [0.0, 9.2, 21.28], [2.59, 7.36, 21.18], [3.23, 9.2, 21.22], [0.65, 7.37, 21.21], [0.02, 6.39, 22.79], [2.58, 10.13, 22.79], [3.26, 6.46, 22.75], [0.62, 10.05, 22.98], [5.03, 8.86, 24.51], [2.58, 7.5, 24.22], [3.14, 9.33, 24.44], [0.71, 7.12, 24.41], [1.23, 9.93, 43.99], [0.13, 0.74, 44.3], [2.56, 0.74, 44.26], [3.88, 0.74, 42.72], [5.06, 9.93, 42.47], [2.51, 9.93, 42.45], [1.6, 9.93, 40.55], [0.69, 0.75, 40.54], [3.25, 0.74, 40.69], [4.27, 0.74, 38.87], [0.09, 9.93, 38.88], [2.7, 9.93, 38.87], [1.66, 9.93, 37.09], [0.65, 0.74, 37.09], [3.23, 0.74, 37.09], [4.27, 0.74, 35.31], [0.09, 9.93, 35.31], [2.7, 9.93, 35.31], [1.66, 9.93, 33.53], [0.65, 0.74, 33.53], [3.23, 0.74, 33.53], [4.27, 0.74, 31.75], [0.09, 9.93, 31.75], [2.7, 9.93, 31.75], [1.67, 9.95, 29.96], [0.6, 0.87, 29.96], [3.19, 0.54, 30.03], [4.33, 0.79, 28.3], [5.15, 9.93, 28.72], [2.8, 9.86, 27.89], [1.97, 10.28, 26.17], [0.59, 0.62, 26.83], [2.96, 1.08, 25.85], [1.23, 2.58, 43.99], [0.13, 4.42, 44.3], [2.56, 4.42, 44.26], [3.88, 4.42, 42.72], [5.06, 2.58, 42.47], [2.51, 2.58, 42.45], [1.6, 2.58, 40.55], [0.69, 4.42, 40.54], [3.25, 4.42, 40.69], [4.27, 4.42, 38.87], [0.09, 2.58, 38.88], [2.7, 2.58, 38.87], [1.66, 2.58, 37.09], [0.65, 4.41, 37.09], [3.23, 4.41, 37.09], [4.27, 4.42, 35.31], [0.09, 2.58, 35.31], [2.7, 2.58, 35.31], [1.66, 2.58, 33.53], [0.65, 4.41, 33.53], [3.23, 4.41, 33.53], [4.27, 4.42, 31.75], [0.09, 2.58, 31.75], [2.7, 2.58, 31.75], [1.65, 2.65, 29.97], [0.63, 4.5, 29.94], [3.23, 4.34, 29.91], [4.22, 4.57, 28.11], [0.06, 2.74, 28.17], [2.64, 2.14, 28.25], [1.45, 2.52, 26.53], [0.3, 4.33, 26.07], [2.64, 4.3, 26.95], [1.23, 6.26, 43.99], [0.13, 8.09, 44.3], [2.56, 8.09, 44.26], [3.88, 8.09, 42.72], [5.06, 6.26, 42.47], [2.51, 6.26, 42.45], [1.6, 6.26, 40.55], [0.69, 8.09, 40.54], [3.25, 8.09, 40.69], [4.27, 8.09, 38.87], [0.09, 6.26, 38.88], [2.7, 6.26, 38.87], [1.66, 6.25, 37.09], [0.65, 8.09, 37.09], [3.23, 8.09, 37.09], [4.27, 8.09, 35.31], [0.09, 6.26, 35.31], [2.7, 6.26, 35.31], [1.66, 6.25, 33.53], [0.65, 8.09, 33.53], [3.23, 8.09, 33.53], [4.27, 8.09, 31.75], [0.09, 6.26, 31.75], [2.7, 6.26, 31.75], [1.69, 6.27, 29.99], [0.61, 7.98, 29.92], [3.2, 8.26, 29.96], [4.31, 8.18, 28.16], [0.21, 6.32, 27.94], [2.82, 6.42, 28.3], [1.63, 6.01, 26.46], [0.38, 8.98, 26.34], [3.19, 7.12, 25.98]], "relaxed_positions_A": [[5.06, 0.73, 7.13], [2.46, 4.78, 7.12], [3.25, 0.93, 6.9], [0.66, 4.57, 6.9], [5.18, 3.65, 8.45], [2.59, 1.86, 8.45], [3.23, 3.68, 8.49], [0.64, 1.84, 8.49], [5.18, 0.91, 10.1], [2.59, 4.6, 10.1], [3.22, 0.93, 10.07], [0.63, 4.58, 10.07], [5.18, 3.67, 11.67], [2.59, 1.84, 11.67], [3.23, 3.67, 11.67], [0.64, 1.84, 11.67], [5.18, 0.92, 13.26], [2.59, 4.59, 13.26], [3.23, 0.92, 13.26], [0.64, 4.59, 13.26], [5.18, 3.67, 14.85], [2.59, 1.84, 14.85], [3.23, 3.67, 14.85], [0.64, 1.84, 14.85], [5.18, 0.92, 16.44], [2.59, 4.59, 16.44], [3.23, 0.92, 16.44], [0.64, 4.59, 16.44], [5.18, 3.67, 18.03], [2.59, 1.84, 18.03], [3.23, 3.67, 18.03], [0.64, 1.84, 18.03], [0.01, 0.91, 19.64], [2.59, 4.6, 19.61], [3.24, 0.91, 19.6], [0.64, 4.59, 19.62], [5.17, 3.64, 21.19], [2.6, 1.85, 21.15], [3.23, 3.68, 21.17], [0.65, 1.79, 21.24], [0.04, 0.91, 22.92], [2.56, 4.62, 22.77], [3.28, 0.89, 22.7], [0.63, 4.59, 22.74], [5.03, 3.71, 24.28], [2.63, 1.94, 24.11], [3.17, 3.7, 24.3], [0.72, 1.99, 24.4], [5.06, 6.24, 7.13], [2.46, 10.3, 7.12], [3.25, 6.45, 6.9], [0.66, 10.09, 6.9], [5.18, 9.17, 8.45], [2.59, 7.37, 8.45], [3.23, 9.19, 8.49], [0.64, 7.35, 8.49], [5.18, 6.42, 10.1], [2.59, 10.11, 10.1], [3.22, 6.44, 10.07], [0.63, 10.09, 10.07], [5.18, 9.19, 11.67], [2.59, 7.35, 11.67], [3.23, 9.19, 11.67], [0.64, 7.35, 11.67], [5.18, 6.43, 13.26], [2.59, 10.11, 13.26], [3.23, 6.43, 13.26], [0.64, 10.11, 13.26], [5.18, 9.19, 14.85], [2.59, 7.35, 14.85], [3.23, 9.19, 14.85], [0.64, 7.35, 14.85], [5.18, 6.43, 16.44], [2.59, 10.11, 16.44], [3.23, 6.43, 16.44], [0.64, 10.11, 16.44], [5.18, 9.19, 18.03], [2.59, 7.35, 18.03], [3.23, 9.19, 18.03], [0.64, 7.35, 18.03], [0.0, 6.43, 19.63], [2.59, 10.11, 19.62], [3.23, 6.43, 19.61], [0.64, 10.09, 19.66], [0.0, 9.2, 21.28], [2.59, 7.36, 21.18], [3.23, 9.2, 21.22], [0.64, 7.37, 21.21], [0.02, 6.39, 22.79], [2.58, 10.12, 22.8], [3.26, 6.46, 22.76], [0.61, 10.04, 23.0], [5.02, 8.85, 24.5], [2.58, 7.5, 24.21], [3.14, 9.33, 24.44], [0.72, 7.11, 24.43], [1.22, 9.94, 43.98], [0.12, 0.75, 44.29], [2.55, 0.75, 44.25], [3.87, 0.75, 42.72], [5.05, 9.94, 42.47], [2.5, 9.94, 42.44], [1.59, 9.94, 40.54], [0.68, 0.75, 40.53], [3.24, 0.75, 40.69], [4.26, 0.75, 38.87], [0.08, 9.94, 38.87], [2.69, 9.94, 38.87], [1.65, 9.93, 37.09], [0.64, 0.74, 37.09], [3.22, 0.74, 37.09], [4.26, 0.75, 35.3], [0.08, 9.94, 35.3], [2.69, 9.94, 35.3], [1.65, 9.93, 33.52], [0.64, 0.74, 33.52], [3.22, 0.74, 33.52], [4.26, 0.75, 31.74], [0.08, 9.94, 31.74], [2.69, 9.94, 31.74], [1.66, 9.95, 29.95], [0.6, 0.86, 29.97], [3.18, 0.54, 30.02], [4.32, 0.79, 28.29], [5.15, 9.94, 28.71], [2.8, 9.87, 27.88], [1.97, 10.27, 26.15], [0.57, 0.62, 26.82], [2.94, 1.07, 25.86], [1.22, 2.59, 43.98], [0.12, 4.42, 44.29], [2.55, 4.42, 44.25], [3.87, 4.42, 42.72], [5.05, 2.59, 42.47], [2.5, 2.59, 42.44], [1.59, 2.59, 40.54], [0.68, 4.43, 40.53], [3.24, 4.42, 40.69], [4.26, 4.42, 38.87], [0.08, 2.59, 38.87], [2.69, 2.59, 38.87], [1.65, 2.58, 37.09], [0.64, 4.42, 37.09], [3.22, 4.42, 37.09], [4.26, 4.42, 35.3], [0.08, 2.59, 35.3], [2.69, 2.59, 35.3], [1.65, 2.58, 33.52], [0.64, 4.42, 33.52], [3.22, 4.42, 33.52], [4.26, 4.42, 31.74], [0.08, 2.59, 31.74], [2.69, 2.59, 31.74], [1.64, 2.66, 29.96], [0.62, 4.51, 29.94], [3.21, 4.35, 29.9], [4.2, 4.58, 28.09], [0.05, 2.74, 28.18], [2.62, 2.14, 28.24], [1.43, 2.52, 26.53], [0.27, 4.34, 26.08], [2.62, 4.31, 26.94], [1.22, 6.26, 43.98], [0.12, 8.1, 44.29], [2.55, 8.1, 44.25], [3.87, 8.1, 42.72], [5.05, 6.26, 42.47], [2.5, 6.26, 42.44], [1.59, 6.26, 40.54], [0.68, 8.1, 40.53], [3.24, 8.1, 40.69], [4.26, 8.1, 38.87], [0.08, 6.26, 38.87], [2.69, 6.26, 38.87], [1.65, 6.26, 37.09], [0.64, 8.09, 37.09], [3.22, 8.09, 37.09], [4.26, 8.1, 35.3], [0.08, 6.26, 35.3], [2.69, 6.26, 35.3], [1.65, 6.26, 33.52], [0.64, 8.09, 33.52], [3.22, 8.09, 33.52], [4.26, 8.1, 31.74], [0.08, 6.26, 31.74], [2.69, 6.26, 31.74], [1.68, 6.28, 29.97], [0.6, 7.99, 29.93], [3.19, 8.26, 29.95], [4.32, 8.19, 28.16], [0.22, 6.33, 27.94], [2.83, 6.43, 28.29], [1.61, 6.02, 26.44], [0.37, 8.98, 26.34], [3.2, 7.1, 25.96]], "largest_force_eV_per_A": 0.018}, "run_times": ["structure search with the learned potential PET-MAD and D3 (195 atoms): 538 s on 16 vCPUs (Intel Xeon).", "r²SCAN+rVV10 potentials and edges of a bulk crystal in our DFT code, 2 runs (4 to 6 atoms): 4 to 6 s each on 16 vCPUs (AMD EPYC, Intel Xeon).", "HSE06 band edges of a bulk crystal in our DFT code, 2 runs (4 to 6 atoms): 6 to 9 s each on 16 vCPUs (AMD EPYC, Intel Xeon).", "r²SCAN+rVV10 relaxation of a slab in our DFT code, 3 runs (96 to 195 atoms): 88 to 695 s each on 16 vCPUs (AMD EPYC).", "r²SCAN+rVV10 single point of a slab in our DFT code, 3 runs (96 to 195 atoms): 30 to 136 s each on 16 vCPUs (AMD EPYC)."]}